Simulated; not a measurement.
{"material": "amorphous Al₆₁Ta₂₈Si₁₁ oxide", "family": "silicate, aluminate and oxynitride glasses", "design": {"Al": 61, "Mg": 0, "Sr": 0, "La": 0, "Y": 0, "Sc": 0, "Ta": 28, "Ti": 0, "nitrogen": 0}, "nominal_atomic_percent": {"Al": 21.52, "Ta": 9.88, "Si": 3.88, "O": 64.73}, "method": "One small cell of this glass, which a learned potential quenched from the melt. r²SCAN in the DFT code relaxed the atoms without spin, in a cell whose volume the potential had set, and HSE06 was run on the result. A gap lies between a cell's highest filled and lowest empty levels at Γ, so tail and defect states count. The formation energy is from the elements' crystals and O₂ and N₂ molecules, with no correction. The quench is many orders of magnitude faster than any real melt's, and the glass has no hydrogen or pores, so a deposited film may be denser or lighter. This composition may crystallise or unmix when it is really melted.", "check_against_measurements": "None of these values has been checked against measurements.", "atoms_in_the_cell": {"Al": 16, "O": 50, "Si": 3, "Ta": 8}, "shows_crystalline_order": false, "formation_energy_ev_per_atom": -3.016, "r2scan_gap_ev": 3.561, "hse06_gap_ev": 4.699, "relaxation": {"converged": true, "steps": 8, "energy_change_ev": -0.244, "largest_force_left_ev_per_angstrom": 0.031}, "structure_from_the_learned_potential": {"cubic_cell_side_angstrom": 10.078, "positions_angstrom": {"Al": [[4.124, 2.319, 5.883], [4.852, 0.315, 7.934], [0.13, 9.403, 9.213], [1.169, 6.589, 5.655], [1.788, 1.51, 3.967], [6.691, 5.982, 0.483], [3.024, 0.214, 0.857], [6.84, 2.589, 5.908], [2.757, 7.971, 7.929], [2.662, 9.487, 5.559], [9.883, 6.325, 2.786], [0.441, 0.945, 1.321], [9.194, 3.104, 3.446], [8.006, 1.281, 0.825], [5.293, 8.945, 0.001], [7.105, 8.029, 8.099]], "O": [[3.556, 8.765, 4.227], [9.952, 6.813, 1.099], [6.557, 7.704, 0.222], [5.186, 5.323, 9.869], [5.415, 1.612, 6.88], [0.449, 4.701, 9.171], [8.834, 7.336, 3.768], [3.556, 9.466, 7.147], [1.768, 0.59, 2.46], [0.185, 3.018, 7.347], [5.929, 6.713, 7.758], [2.355, 5.192, 1.641], [0.322, 2.421, 4.577], [3.138, 1.167, 5.063], [8.141, 2.495, 9.64], [2.828, 3.824, 9.244], [4.295, 5.237, 3.592], [6.075, 8.48, 3.547], [8.819, 8.014, 8.74], [9.181, 0.06, 0.421], [2.16, 5.076, 5.554], [1.255, 6.615, 3.84], [0.034, 0.263, 7.756], [6.914, 5.524, 2.171], [1.492, 0.028, 0.08], [2.427, 3.133, 3.232], [4.175, 0.259, 9.557], [9.017, 1.805, 2.222], [6.603, 5.865, 4.924], [0.981, 0.144, 5.205], [5.072, 0.779, 3.306], [4.041, 7.761, 9.267], [2.909, 3.093, 6.845], [1.948, 7.961, 6.294], [7.56, 8.273, 6.346], [3.234, 6.003, 7.875], [7.659, 3.393, 4.286], [5.818, 3.132, 2.226], [8.112, 5.421, 9.461], [0.394, 5.883, 7.094], [9.938, 4.609, 3.005], [4.222, 9.088, 1.635], [6.347, 0.811, 1.051], [7.529, 3.678, 7.152], [0.953, 2.573, 0.736], [3.803, 1.906, 1.27], [6.232, 9.479, 8.51], [8.119, 1.324, 5.925], [5.355, 3.284, 5.079], [1.238, 7.873, 8.939]], "Si": [[5.302, 1.656, 1.964], [4.675, 9.255, 3.226], [4.686, 6.321, 8.707]], "Ta": [[2.525, 3.433, 0.935], [9.923, 6.565, 9.356], [6.133, 4.5, 3.578], [7.265, 7.559, 4.691], [1.886, 4.416, 7.587], [2.462, 4.997, 3.6], [9.921, 1.315, 6.257], [8.748, 3.777, 8.518]]}}, "structure_relaxed_by_dft": {"cubic_cell_side_angstrom": 10.078, "positions_angstrom": {"Al": [[4.149, 2.296, 5.908], [4.871, 0.269, 7.954], [0.119, 9.447, 9.218], [1.145, 6.57, 5.669], [1.794, 1.522, 3.986], [6.672, 5.96, 0.489], [3.008, 0.196, 0.862], [6.843, 2.546, 5.917], [2.759, 7.977, 7.912], [2.658, 9.486, 5.573], [9.959, 6.341, 2.748], [0.439, 0.978, 1.342], [9.224, 3.133, 3.428], [8.01, 1.311, 0.836], [5.241, 8.826, 10.076], [7.128, 8.019, 7.946]], "O": [[3.55, 8.774, 4.238], [10.004, 6.794, 1.041], [6.467, 7.659, 0.405], [5.206, 5.265, 9.817], [5.44, 1.548, 6.878], [0.446, 4.7, 9.165], [8.879, 7.377, 3.679], [3.546, 9.47, 7.159], [1.745, 0.595, 2.482], [0.191, 3.038, 7.319], [5.958, 6.693, 7.741], [2.4, 5.201, 1.701], [0.317, 2.416, 4.558], [3.145, 1.171, 5.075], [8.222, 2.527, 9.643], [2.779, 3.815, 9.258], [4.314, 5.336, 3.734], [6.052, 8.471, 3.5], [8.775, 7.988, 8.723], [9.174, 0.077, 0.442], [2.037, 4.997, 5.581], [1.293, 6.622, 3.857], [10.029, 0.281, 7.756], [6.926, 5.422, 2.162], [1.476, 0.127, 0.058], [2.512, 3.15, 3.285], [4.177, 0.175, 9.57], [9.03, 1.836, 2.207], [6.694, 5.901, 4.923], [0.982, 0.148, 5.237], [5.047, 0.768, 3.292], [4.034, 7.684, 9.214], [2.935, 3.054, 6.897], [1.968, 7.929, 6.287], [7.597, 8.309, 6.237], [3.247, 5.93, 7.826], [7.65, 3.384, 4.246], [5.553, 3.223, 2.318], [8.122, 5.448, 9.433], [0.359, 5.941, 7.153], [9.943, 4.638, 2.996], [4.18, 9.072, 1.638], [6.342, 0.996, 1.062], [7.55, 3.647, 7.135], [0.993, 2.653, 0.866], [3.761, 1.867, 1.24], [6.214, 9.379, 8.525], [8.125, 1.285, 5.851], [5.37, 3.286, 5.127], [1.233, 7.934, 8.925]], "Si": [[5.244, 1.704, 1.99], [4.648, 9.248, 3.216], [4.7, 6.261, 8.656]], "Ta": [[2.58, 3.456, 0.964], [9.951, 6.581, 9.283], [6.154, 4.516, 3.627], [7.3, 7.589, 4.585], [1.887, 4.389, 7.58], [2.511, 5.002, 3.634], [9.913, 1.327, 6.248], [8.743, 3.815, 8.504]]}}, "run_times": ["a learned potential's quench at 7 K/ps in LAMMPS, 4 melts to a run, 4 runs (397 to 402 atoms): 2,903 to 4,161 s each on 4 vCPUs (AMD EPYC).", "a learned potential's quench of 6 small cells in LAMMPS (82 atoms): 172 s on 4 vCPUs (Intel Xeon).", "r²SCAN relaxation, 6 runs (77 to 82 atoms): 26 to 54 s each on 16 vCPUs (AMD EPYC).", "r²SCAN single point, 6 runs (77 to 82 atoms): 6 to 12 s each on 16 vCPUs (AMD EPYC, Intel Xeon).", "HSE06 single point, 6 runs (77 to 82 atoms): 14 to 49 s each on 16 vCPUs (AMD EPYC, Intel Xeon)."]}